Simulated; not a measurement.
{"series": "Local modes of C_Si–Sn_Si in α-quartz SiO₂, by charge", "what_changes": "the charge", "about": "These values are gathered from the members' own records, and the series may have further members that aren't given here. A pair of members is compared in the methods that have both. The methods disagree on it if two put it in opposite orders, each by more than any stated margin, and it's otherwise too close to tell if one is within that margin. Signs are counted likewise. A percentage is null where the mean size is within the margin. Agreement between methods doesn't show that they're right.", "quantities": [{"quantity": "the harmonic wavenumber of the highest local vibrational mode of the defect's light atoms and their neighbours, in cm⁻¹", "methods_and_checks": ["Plane-wave PAW DFT in VASP, by finite displacements, in cells of 64 to 224 sites. Each method relaxes the defect itself, on one fixed lattice. A mode counts as local only outside the host's phonon bands, so a defect with none may still vibrate faster than one whose mode lies in a gap between them. Another method's value is for the mode that is highest in r²SCAN, though it may not be that method's own highest. It's r²SCAN's value times their ratio, which may be from a smaller cell or fewer k-points. A small v is a vacancy. For modes of heavier atoms, r²SCAN passed a check against 45 measured lines in semiconductors, with none in an oxide. It found no mode for one. Its harmonic values of the rest were 2.0% off on average and 9% at worst, and its changes between defects in one host were 8% off, with the right sign in 269 of the 270 that were over 3%. HSE06 was about 2% off, and PBEsol and RPBE 3 to 4% too low."], "members": [{"member": "0", "note": "In r²SCAN it lies in the gap between the host's phonon bands, from 861 to 1062 cm⁻¹. The light atom with the largest share is C (36%), which is nearest to O at 1.39 Å and O at 1.39 Å. Its form may be metastable in r²SCAN.", "r²SCAN": 1015.0, "HSE06": 1054.0, "PBEsol": 998.0, "RPBE": 971.0}, {"member": "+1", "note": "In r²SCAN it lies 25% above the host's phonon bands. The light atom with the largest share is C (69%), which is nearest to O at 1.27 Å and O at 1.28 Å.", "r²SCAN": 1534.0, "HSE06": 1578.0, "PBEsol": 1516.0, "RPBE": 1482.0}], "agreement": {"margin": 10.0, "all methods": {"on_each_member's_sign": {"agree": 2, "disagree": 0}, "on_each_pair's_order": {"agree": 1, "disagree": 0}}, "HSE06 against r²SCAN": {"on_each_member's_sign": {"agree": 2, "disagree": 0}, "on_each_pair's_order": {"agree": 1, "disagree": 0}, "mean_difference": 41.5, "mean_absolute_difference_as_percent_of_the_mean_size": 3.3, "mean_absolute_difference_in_changes_between_members_as_percent_of_their_mean_size": 1.0}, "PBEsol against r²SCAN": {"on_each_member's_sign": {"agree": 2, "disagree": 0}, "on_each_pair's_order": {"agree": 1, "disagree": 0}, "mean_difference": -17.5, "mean_absolute_difference_as_percent_of_the_mean_size": 1.4, "mean_absolute_difference_in_changes_between_members_as_percent_of_their_mean_size": 0.2}, "RPBE against r²SCAN": {"on_each_member's_sign": {"agree": 2, "disagree": 0}, "on_each_pair's_order": {"agree": 1, "disagree": 0}, "mean_difference": -48.0, "mean_absolute_difference_as_percent_of_the_mean_size": 3.8, "mean_absolute_difference_in_changes_between_members_as_percent_of_their_mean_size": 1.5}}}]}